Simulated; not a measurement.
{"material": "Fm-3m HfO₂(110) on Ia-3 Dy₂O₃(110)", "family": "junctions of semiconductors and insulators", "design": {"substrate": "Dy2O3", "film": "HfO2 Fm-3m", "fit": 1}, "method": "One abrupt interface between two stoichiometric slabs in vacuum, at 0 K, with the film strained to the substrate. Indices are on the axes of each space group's standard setting. Each crystal was relaxed beforehand in r²SCAN+rVV10 in VASP. The learned potential PET-MAD ranked its faces and endings, and with D3 chose the arrangement, and but for magnetic metals and some other magnets set the film's thinning and inner displacements and each slab's far face, which DFT holds as they are. r²SCAN+rVV10 in our DFT code (PAW, 480 eV, dipole correction) relaxed up to 6 Å on each side of the interface, and the same atoms of each slab alone, for up to three pairs of endings. The values are those of the pair with the highest work of separation less the cost of its two cuts, which is the potential's less what the bare slabs gain in DFT. Band edges are those of the unstrained bulk crystals in HSE06, plus any spin–orbit shift from r²SCAN in VASP, lined up by the atoms' potentials in each slab's middle, and followed to the interface along any field there.", "check_against_measurements": {"summary": "The valence offsets were compared with published measurements on 103 pairs, whatever face was measured, and the conduction offsets on 40, many of them derived from measured gaps. They were 0.91 and 0.93 eV off (root mean square). Half of the valence offsets were within 0.38 eV, but 19 missed by over 1 eV, and the worst by 3.9 eV. Sorted afterwards, those with a face that is said to be made neutral by a partly filled plane, or with a warning of a field, did no better than predicting no change, and those with a gap of over 6 eV were about 1.2 eV off. The work and the dipole are unchecked. About a fifth of the library was added after this comparison: most of its magnets, ordered alloys and semimetals, every crystal of over 24 atoms, and those with Pr, Nd or a noble gas.", "properties": {"valence offset": {"bar": "missed, with a mean error in a change of 0.92 eV, against a bar of 0.35 and 1.76 for predicting no change", "least_change_taken_as_resolved": "0.95 eV"}, "conduction offset": {"bar": "missed, with a mean error in a change of 0.70 eV, against a bar of 0.35 and 1.42 for predicting no change", "least_change_taken_as_resolved": "0.95 eV"}}}, "known_limit": "Where our DFT code holds a lanthanide's 4f shell in the core, it uses pslibrary's PAW files with an added f projector. That projector was set by agreement with VASP, so a repeat in VASP isn't wholly independent. Our DFT code often warns that a k-mesh, which is shifted off Γ, lacks the crystal's symmetry. For 107 bulk crystals with that warning, the HSE06 gaps were within 0.1 eV of VASP's. Its effect on the slabs is untested.", "warnings": ["The 4f electrons of Dy are held in the core, as for a trivalent atom, by pslibrary's PAW files with an added f projector that was set by agreement with VASP.", "Only those faces of Dy₂O₃ that have small cells were tried, so it may have one of lower energy.", "Nothing tests how far the two crystals would react in time, or whether this interface could be grown. Other faces, endings or oxygen contents can give very different values."], "substrate": {"formula": "Dy2O3", "space_group": "Ia-3", "lattice_lengths_A": [10.57, 10.57, 10.57], "face": "(110)", "cells_in_the_ending": 1, "outer_planes_before_relaxing": "DyO₃, Dy₃O₂ at 0.4 Å, O at 0.6 Å, Dy₃O₃ at 2.1 Å", "on_the_relaxed_bare_face": "each element's outermost atom lies at a depth of 0.0 Å for O and 0.2 Å for Dy", "hse06_gap_eV": 5.49, "r2scan_rvv10_gap_without_spin_orbit_coupling_eV": 4.43, "spin_orbit_coupling_included": true, "bare_ionisation_energy_eV": 6.06, "bare_electron_affinity_eV": 0.57}, "film": {"formula": "HfO2", "space_group": "Fm-3m", "lattice_lengths_A": [5.038, 5.038, 5.038], "face": "(110)", "cells_in_the_ending": 1, "outer_planes_before_relaxing": "HfO₂, HfO₂ at 1.8 Å", "on_the_relaxed_bare_face": "each element's outermost atom lies at a depth of 0.0 Å for O and 0.3 Å for Hf", "note": "The lattice lengths are the unstrained crystal's, and the bare levels the strained film's.", "hse06_gap_eV": 5.43, "r2scan_rvv10_gap_without_spin_orbit_coupling_eV": 4.29, "spin_orbit_coupling_included": true, "bare_ionisation_energy_eV": 6.62, "bare_electron_affinity_eV": 1.19}, "fit": "4 cells of HfO₂(110) on 1 of Dy₂O₃(110), with [1-11] along [1-1-1], in 79.0 Å² and 232 atoms; the film is strained by +4.9% and +4.9% in the plane and −3.9% along its normal", "values": {"valence_offset_eV": 0.64, "conduction_offset_eV": 0.58, "work_of_separation_J_per_m2": 3.27, "shortest_distance_across_A": 2.08, "interface_dipole_eV": 1.2, "alignment": "staggered (type II), with the lower conduction edge in Dy₂O₃ and the higher valence edge in HfO₂"}, "standard_errors": {"work_of_separation_J_per_m2": 0.01, "valence_offset_eV": 0.13, "conduction_offset_eV": 0.13, "interface_dipole_eV": 0.23}, "definitions": {"valence_offset_eV": "The film's valence edge less the substrate's.", "conduction_offset_eV": "The film's conduction edge less the substrate's.", "work_of_separation_J_per_m2": "The energy to part the interface into two relaxed slabs, with the film still strained.", "shortest_distance_across_A": "The shortest distance between an atom of the substrate and one of the film.", "interface_dipole_eV": "How far joining raises the film's levels against the substrate's, from where a common vacuum level puts them.", "standard_errors": "Rough allowances for tied endings, a field in a slab, charge in r²SCAN's bands or a semimetal's gap on the k-mesh. They aren't statistical, and leave out the method's own error."}, "search": ["the learned potential PET-MAD, with D3's dispersion, relaxed 32 placings of 2 pairs of endings, and has a work of separation of 3.24 J/m² for this one", "Dy₂O₃ ends, before relaxing and in one cell of its face, in DyO₃, Dy₃O₂ at 0.4 Å, O at 0.6 Å, Dy₃O₃ at 2.1 Å", "HfO₂ ends, before relaxing and in one cell of its face, in HfO₂, HfO₂ at 1.8 Å", "the potential has no spin, and was given Y in place of Dy"], "other_endings": ["in the same DFT with Dy₂O₃ ending in Dy₃O₃, DyO₃ at 0.4 Å, DyO₃ at 1.9 Å, Dy₃O₂ at 2.2 Å, which ranks 0.02 J/m² behind: valence offset +0.90 eV, conduction offset +0.84 eV, dipole +1.66 eV and work of separation 3.25 J/m², with a bare ionisation energy of 5.86 eV for Dy₂O₃ and Hf–O nearest across (its joined cell's furthest atom, of O, moved 0.70 Å)", "another pair of endings ties with the first, in this ranking or in the potential's alone, so its values could have come first"], "bonding": "shortest distance across 2.08 Å (Hf–O, the film's atom first); contacts within 1.17 times their covalent radii and 0.7 Å of both atoms' shortest: Hf–O 7.6 per nm² at 2.08–2.27 Å, O–Dy 10.1 per nm² at 2.16–2.38 Å", "structure": {"cell_A": [[9.154, 0.0, 0.0], [-3.051, 8.63, 0.0], [0.0, 0.0, 50.4]], "symbols": "Dy O O O Dy Dy O O O Dy O Dy O O Dy Dy O O Dy O Dy O O O Dy Dy O O O Dy O Dy O O Dy Dy O O Dy O Dy O O O Dy Dy O O O Dy O Dy O O Dy Dy O O Dy O Dy O O O Dy Dy O O O Dy O Dy O O Dy Dy O O Dy O Dy O O O Dy Dy O O O Dy O Dy O O Dy Dy O O Dy O Hf O O Hf O O Hf O O Hf O O Hf O O Hf O O Hf O O Hf O O Hf O O Hf O O Hf O O Hf O O Hf O O Hf O O Hf O O Hf O O Hf O O Hf O O Hf O O Hf O O Hf O O Hf O O Hf O O Hf O O Hf O O Hf O O Hf O O Hf O O Hf O O Hf O O Hf O O Hf O O Hf O O Hf O O Hf O O Hf O O Hf O O Hf O O Hf O O Hf O O Hf O O Hf O O Hf O O Hf O O", "substrate_atoms": 100, "positions_from_the_learned_potential_A": [[1.73, 5.12, 7.14], [5.41, 7.99, 7.1], [5.15, 0.82, 7.09], [3.92, 5.13, 7.18], [4.37, 2.92, 7.34], [-1.75, 7.25, 7.35], [6.48, 3.27, 7.49], [2.04, 3.06, 7.43], [-0.43, 5.51, 7.3], [7.3, 1.18, 7.51], [-0.76, 8.54, 8.72], [4.39, 6.59, 8.72], [2.03, 6.39, 8.85], [-0.49, 2.27, 9.01], [-1.5, 4.28, 8.97], [1.5, 8.61, 9.04], [6.59, 6.32, 9.13], [4.01, 2.17, 9.36], [1.68, 2.01, 9.33], [6.78, 0.09, 9.37], [-1.33, 7.39, 10.74], [6.59, 3.24, 10.79], [4.06, 5.6, 10.77], [-0.47, 5.25, 10.87], [1.72, 5.67, 10.97], [7.81, 1.36, 10.95], [2.05, 3.47, 11.04], [0.83, 7.83, 11.11], [0.85, 0.79, 11.13], [4.39, 3.39, 11.19], [3.9, 8.62, 12.5], [7.43, 4.45, 12.58], [-2.32, 6.71, 12.59], [3.78, 1.84, 12.73], [4.58, 6.47, 12.82], [1.53, 2.16, 12.82], [-0.73, 2.48, 12.91], [2.32, 6.24, 13.05], [1.72, 8.49, 13.06], [5.25, 4.32, 13.14], [7.82, 0.94, 14.45], [2.2, 3.51, 14.53], [-0.85, 5.11, 14.54], [1.0, 0.86, 14.61], [-1.72, 7.27, 14.69], [4.38, 2.96, 14.69], [0.47, 7.7, 14.77], [5.11, 7.37, 14.84], [5.63, 1.09, 14.86], [1.33, 5.53, 14.93], [5.38, 4.23, 16.24], [1.33, 2.3, 16.32], [8.16, 2.11, 16.33], [2.58, 6.61, 16.47], [4.58, 0.0, 16.56], [-1.53, 4.32, 16.56], [3.53, 2.02, 16.65], [-2.05, 6.52, 16.79], [4.77, 6.33, 16.8], [0.73, 4.4, 16.88], [4.77, 3.1, 18.19], [0.47, 7.54, 18.26], [1.0, 1.26, 18.27], [5.63, 0.93, 18.35], [7.82, 1.36, 18.43], [1.72, 5.67, 18.43], [5.11, 7.77, 18.5], [6.95, 3.52, 18.58], [3.9, 5.12, 18.59], [-1.72, 7.69, 18.67], [0.86, 4.33, 19.98], [4.37, 0.14, 20.08], [3.76, 2.38, 20.04], [6.83, 6.16, 20.23], [1.51, 2.17, 20.27], [4.57, 6.48, 20.33], [2.33, 6.8, 20.41], [8.42, 1.91, 20.53], [-1.31, 4.18, 20.52], [2.19, 0.01, 20.64], [1.73, 5.29, 21.98], [5.25, 7.8, 22.08], [5.16, 0.78, 22.08], [4.04, 5.21, 22.14], [4.38, 3.02, 22.1], [-1.71, 7.25, 22.17], [6.58, 3.35, 22.2], [2.01, 3.08, 22.27], [-0.46, 5.37, 22.33], [7.36, 1.17, 22.38], [-0.77, 8.47, 23.85], [4.41, 6.64, 23.99], [2.05, 6.36, 24.0], [-0.52, 2.15, 23.99], [7.65, 4.2, 23.99], [4.54, 0.04, 24.24], [6.67, 6.27, 24.11], [3.99, 2.47, 24.17], [1.7, 2.02, 24.18], [6.79, 0.18, 24.35], [-1.79, 7.29, 42.99], [0.65, 7.26, 43.29], [5.25, 1.03, 43.31], [1.34, 8.43, 41.83], [3.47, 1.74, 41.63], [2.07, 6.08, 41.47], [1.53, 5.65, 39.53], [1.14, 7.96, 39.78], [5.63, 1.62, 39.57], [4.65, 0.16, 37.94], [6.92, 0.14, 37.94], [2.38, 0.18, 37.94], [1.6, 5.55, 36.23], [0.82, 7.69, 36.23], [5.43, 1.26, 36.23], [4.65, 0.16, 34.52], [6.92, 0.14, 34.52], [2.38, 6.65, 34.52], [1.6, 5.55, 32.81], [0.82, 7.69, 32.81], [5.43, 1.26, 32.81], [4.65, 0.16, 31.1], [6.92, 0.14, 31.1], [2.38, 6.65, 31.1], [1.68, 5.39, 29.45], [0.73, 7.32, 29.36], [5.17, 1.05, 29.32], [1.6, 8.53, 27.67], [6.96, 0.48, 27.56], [2.66, 6.71, 27.43], [1.66, 5.52, 25.97], [0.57, 7.41, 26.04], [4.79, 1.12, 26.12], [1.27, 5.13, 42.99], [3.7, 5.11, 43.29], [5.25, 7.51, 43.31], [4.39, 6.27, 41.83], [3.47, 8.22, 41.63], [5.12, 3.92, 41.47], [4.58, 3.49, 39.53], [4.2, 5.81, 39.78], [5.63, 8.1, 39.57], [4.65, 6.63, 37.94], [-2.23, 6.61, 37.94], [2.38, 6.65, 37.94], [4.65, 3.4, 36.23], [3.87, 5.53, 36.23], [5.43, 7.73, 36.23], [4.65, 6.63, 34.52], [-2.23, 6.61, 34.52], [5.43, 4.49, 34.52], [4.65, 3.4, 32.81], [3.87, 5.53, 32.81], [5.43, 7.73, 32.81], [4.65, 6.63, 31.1], [-2.23, 6.61, 31.1], [5.43, 4.49, 31.1], [4.78, 3.32, 29.39], [3.71, 5.19, 29.36], [5.15, 7.41, 29.25], [4.76, 6.41, 27.53], [-1.97, 6.75, 27.51], [5.67, 4.58, 27.62], [4.65, 3.21, 25.98], [3.9, 5.18, 25.71], [5.32, 7.54, 25.93], [7.37, 0.82, 42.99], [0.65, 0.79, 43.29], [2.2, 3.19, 43.31], [1.34, 1.95, 41.83], [0.41, 3.9, 41.63], [-0.98, 8.24, 41.47], [-1.52, 7.81, 39.53], [1.14, 1.49, 39.78], [2.58, 3.78, 39.57], [1.6, 2.32, 37.94], [3.87, 2.3, 37.94], [-0.68, 2.34, 37.94], [-1.45, 7.71, 36.23], [0.82, 1.22, 36.23], [2.38, 3.41, 36.23], [1.6, 2.32, 34.52], [3.87, 2.3, 34.52], [2.38, 0.18, 34.52], [-1.45, 7.71, 32.81], [0.82, 1.22, 32.81], [2.38, 3.41, 32.81], [1.6, 2.32, 31.1], [3.87, 2.3, 31.1], [2.38, 0.18, 31.1], [-1.36, 7.63, 29.31], [0.57, 0.88, 29.28], [1.9, 3.18, 29.34], [1.63, 2.14, 27.61], [3.72, 2.84, 27.71], [2.65, 0.42, 27.98], [-1.54, 7.36, 25.62], [0.88, 0.79, 25.98], [1.88, 3.39, 25.84], [4.32, 2.98, 42.99], [6.75, 2.95, 43.29], [-0.85, 5.35, 43.31], [7.44, 4.11, 41.83], [6.52, 6.06, 41.63], [8.17, 1.76, 41.47], [7.63, 1.33, 39.53], [7.25, 3.65, 39.78], [-0.48, 5.94, 39.57], [-1.45, 4.47, 37.94], [0.82, 4.46, 37.94], [5.43, 4.49, 37.94], [7.7, 1.24, 36.23], [6.92, 3.38, 36.23], [-0.68, 5.57, 36.23], [-1.45, 4.47, 34.52], [0.82, 4.46, 34.52], [-0.68, 2.34, 34.52], [7.7, 1.24, 32.81], [6.92, 3.38, 32.81], [-0.68, 5.57, 32.81], [-1.45, 4.47, 31.1], [0.82, 4.46, 31.1], [-0.68, 2.34, 31.1], [7.69, 1.14, 29.36], [6.83, 3.06, 29.32], [-1.02, 5.33, 29.34], [-1.32, 4.4, 27.54], [0.82, 4.88, 27.71], [-0.48, 2.51, 27.44], [7.92, 1.08, 25.87], [6.67, 3.07, 25.7], [-0.59, 5.2, 25.7]], "relaxed_positions_A": [[1.73, 5.12, 7.14], [5.41, 7.99, 7.1], [5.15, 0.82, 7.09], [3.92, 5.13, 7.18], [4.37, 2.92, 7.34], [-1.75, 7.25, 7.35], [6.48, 3.27, 7.49], [2.04, 3.06, 7.43], [-0.43, 5.51, 7.3], [7.3, 1.18, 7.51], [-0.76, 8.54, 8.72], [4.39, 6.59, 8.72], [2.03, 6.39, 8.85], [-0.49, 2.27, 9.01], [-1.5, 4.28, 8.97], [1.5, 8.61, 9.04], [6.59, 6.32, 9.13], [4.01, 2.17, 9.36], [1.68, 2.01, 9.33], [6.78, 0.09, 9.37], [-1.33, 7.39, 10.74], [6.59, 3.24, 10.79], [4.06, 5.6, 10.77], [-0.47, 5.25, 10.87], [1.72, 5.67, 10.97], [7.81, 1.36, 10.95], [2.05, 3.47, 11.04], [0.83, 7.83, 11.11], [0.85, 0.79, 11.13], [4.39, 3.39, 11.19], [3.9, 8.62, 12.5], [7.43, 4.45, 12.58], [-2.32, 6.71, 12.59], [3.78, 1.84, 12.73], [4.58, 6.47, 12.82], [1.53, 2.16, 12.82], [-0.73, 2.48, 12.91], [2.32, 6.24, 13.05], [1.72, 8.49, 13.06], [5.25, 4.32, 13.14], [7.82, 0.94, 14.45], [2.2, 3.51, 14.53], [-0.85, 5.11, 14.54], [1.0, 0.86, 14.61], [-1.72, 7.27, 14.69], [4.38, 2.96, 14.69], [0.47, 7.7, 14.77], [5.11, 7.37, 14.84], [5.63, 1.09, 14.86], [1.33, 5.53, 14.93], [5.38, 4.23, 16.24], [1.33, 2.3, 16.32], [8.16, 2.11, 16.33], [2.58, 6.61, 16.47], [4.58, 0.0, 16.56], [-1.53, 4.32, 16.56], [3.53, 2.02, 16.65], [-2.05, 6.52, 16.79], [4.77, 6.33, 16.8], [0.73, 4.4, 16.88], [4.77, 3.1, 18.19], [0.47, 7.54, 18.26], [1.0, 1.26, 18.27], [5.63, 0.93, 18.35], [7.82, 1.36, 18.43], [1.72, 5.67, 18.43], [5.11, 7.77, 18.5], [6.95, 3.52, 18.58], [3.9, 5.12, 18.59], [-1.72, 7.69, 18.67], [0.86, 4.33, 19.98], [4.37, 0.14, 20.07], [3.76, 2.38, 20.03], [6.83, 6.16, 20.22], [1.51, 2.17, 20.27], [4.57, 6.48, 20.33], [2.33, 6.8, 20.4], [8.42, 1.91, 20.52], [-1.31, 4.17, 20.52], [2.19, 0.01, 20.64], [1.74, 5.3, 21.97], [5.25, 7.8, 22.07], [5.17, 0.79, 22.07], [4.04, 5.21, 22.13], [4.38, 3.02, 22.09], [-1.72, 7.24, 22.16], [6.58, 3.35, 22.18], [2.01, 3.09, 22.26], [-0.46, 5.37, 22.32], [7.36, 1.17, 22.38], [-0.78, 8.47, 23.84], [4.4, 6.65, 23.98], [2.05, 6.37, 23.99], [-0.52, 2.14, 23.98], [7.65, 4.2, 23.98], [4.54, 0.05, 24.23], [6.66, 6.26, 24.1], [3.99, 2.45, 24.15], [1.7, 2.02, 24.17], [6.79, 0.18, 24.34], [-1.78, 7.29, 42.97], [0.66, 7.27, 43.27], [5.26, 1.04, 43.29], [1.35, 8.43, 41.81], [3.47, 1.75, 41.61], [2.08, 6.08, 41.45], [1.54, 5.65, 39.51], [1.15, 7.96, 39.76], [5.63, 1.62, 39.55], [4.66, 0.16, 37.93], [6.93, 0.14, 37.92], [2.38, 0.18, 37.92], [1.6, 5.56, 36.21], [0.83, 7.69, 36.21], [5.43, 1.26, 36.21], [4.66, 0.16, 34.5], [6.93, 0.14, 34.5], [2.38, 6.65, 34.5], [1.6, 5.56, 32.79], [0.83, 7.69, 32.79], [5.43, 1.26, 32.79], [4.66, 0.16, 31.08], [6.93, 0.14, 31.08], [2.38, 6.65, 31.08], [1.68, 5.39, 29.43], [0.74, 7.32, 29.34], [5.18, 1.05, 29.3], [1.6, 8.52, 27.65], [6.95, 0.48, 27.54], [2.67, 6.71, 27.42], [1.66, 5.53, 25.96], [0.58, 7.42, 26.03], [4.79, 1.13, 26.11], [1.27, 5.13, 42.97], [3.71, 5.11, 43.27], [5.26, 7.51, 43.29], [4.4, 6.27, 41.81], [3.47, 8.22, 41.61], [5.13, 3.92, 41.45], [4.59, 3.49, 39.51], [4.2, 5.81, 39.76], [5.63, 8.1, 39.55], [4.66, 6.63, 37.93], [-2.22, 6.61, 37.92], [2.38, 6.65, 37.92], [4.66, 3.4, 36.21], [3.88, 5.54, 36.21], [5.43, 7.73, 36.21], [4.66, 6.63, 34.5], [-2.22, 6.61, 34.5], [5.43, 4.5, 34.5], [4.66, 3.4, 32.79], [3.88, 5.54, 32.79], [5.43, 7.73, 32.79], [4.66, 6.63, 31.08], [-2.22, 6.61, 31.08], [5.43, 4.5, 31.08], [4.79, 3.31, 29.37], [3.72, 5.18, 29.34], [5.15, 7.41, 29.23], [4.76, 6.4, 27.51], [-1.97, 6.73, 27.49], [5.68, 4.58, 27.6], [4.65, 3.2, 25.97], [3.9, 5.18, 25.7], [5.33, 7.55, 25.91], [7.38, 0.82, 42.97], [0.66, 0.79, 43.27], [2.21, 3.19, 43.29], [1.35, 1.95, 41.81], [0.42, 3.9, 41.61], [-0.97, 8.24, 41.45], [-1.51, 7.81, 39.51], [1.15, 1.49, 39.76], [2.58, 3.78, 39.55], [1.6, 2.32, 37.93], [3.88, 2.3, 37.92], [-0.67, 2.34, 37.92], [-1.45, 7.71, 36.21], [0.83, 1.22, 36.21], [2.38, 3.42, 36.21], [1.6, 2.32, 34.5], [3.88, 2.3, 34.5], [2.38, 0.18, 34.5], [-1.45, 7.71, 32.79], [0.83, 1.22, 32.79], [2.38, 3.42, 32.79], [1.6, 2.32, 31.08], [3.88, 2.3, 31.08], [2.38, 0.18, 31.08], [-1.35, 7.63, 29.3], [0.57, 0.87, 29.26], [1.89, 3.18, 29.32], [1.63, 2.14, 27.6], [3.71, 2.85, 27.7], [2.65, 0.42, 27.97], [-1.53, 7.36, 25.6], [0.9, 0.78, 25.98], [1.87, 3.39, 25.83], [4.32, 2.98, 42.97], [6.76, 2.95, 43.27], [-0.84, 5.35, 43.29], [7.45, 4.11, 41.81], [6.52, 6.06, 41.61], [8.18, 1.76, 41.45], [7.64, 1.33, 39.51], [7.25, 3.65, 39.76], [-0.47, 5.94, 39.55], [-1.45, 4.48, 37.93], [0.83, 4.46, 37.92], [5.43, 4.5, 37.92], [7.71, 1.24, 36.21], [6.93, 3.38, 36.21], [-0.67, 5.57, 36.21], [-1.45, 4.48, 34.5], [0.83, 4.46, 34.5], [-0.67, 2.34, 34.5], [7.71, 1.24, 32.79], [6.93, 3.38, 32.79], [-0.67, 5.57, 32.79], [-1.45, 4.48, 31.08], [0.83, 4.46, 31.08], [-0.67, 2.34, 31.08], [7.7, 1.14, 29.34], [6.84, 3.06, 29.3], [-1.01, 5.33, 29.33], [-1.31, 4.41, 27.53], [0.81, 4.89, 27.69], [-0.48, 2.51, 27.42], [7.93, 1.08, 25.86], [6.67, 3.07, 25.69], [-0.59, 5.21, 25.68]], "largest_force_eV_per_A": 0.027}, "notes_on_the_results": {"warnings": ["In the slab of HfO₂, the elements' potentials have shifted from the bulk's by amounts that differ by 0.34 eV, and their mean places its edges."]}, "run_times": ["structure search with the learned potential PET-MAD and D3 (232 atoms): 949 s on 16 vCPUs (AMD EPYC).", "r²SCAN+rVV10 potentials and edges of a bulk crystal in our DFT code, 2 runs (3 to 40 atoms): 7 to 9 s each on 16 vCPUs (AMD EPYC, Intel Xeon).", "HSE06 band edges of a bulk crystal in our DFT code (40 atoms): 116 s on 60 vCPUs (AMD EPYC).", "HSE06 band edges of a bulk crystal in our DFT code (3 atoms): 8 s on 16 vCPUs (Intel Xeon).", "r²SCAN+rVV10 relaxation of a slab in our DFT code, 5 runs (100 to 232 atoms): 59 to 638 s each on 16 vCPUs (AMD EPYC, Intel Xeon).", "r²SCAN+rVV10 single point of a slab in our DFT code, 2 runs (232 atoms): 352 to 486 s each on 60 vCPUs (AMD EPYC, Intel Xeon).", "r²SCAN+rVV10 single point of a slab in our DFT code, 3 runs (100 to 132 atoms): 131 to 200 s each on 16 vCPUs (AMD EPYC, Intel Xeon)."]}